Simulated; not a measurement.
{"material": "R-3m Sr₃P₂O₈(01-12) on F-43m InAs(110)", "family": "junctions of semiconductors and insulators", "design": {"substrate": "InAs", "film": "Sr3P2O8", "fit": 1}, "method": "One abrupt interface between two stoichiometric slabs in vacuum, at 0 K, with the film strained to the substrate. Indices are on the axes of each space group's standard setting. Each crystal was relaxed beforehand in r²SCAN+rVV10 in VASP. The learned potential PET-MAD ranked its faces and endings, and with D3 chose the arrangement, and but for magnetic metals and some other magnets set the film's thinning and inner displacements and each slab's far face, which DFT holds as they are. r²SCAN+rVV10 in our DFT code (PAW, 480 eV, dipole correction) relaxed up to 6 Å on each side of the interface, and the same atoms of each slab alone, for up to three pairs of endings. The values are those of the pair with the highest work of separation less the cost of its two cuts, which is the potential's less what the bare slabs gain in DFT. Band edges are those of the unstrained bulk crystals in HSE06, plus any spin–orbit shift from r²SCAN in VASP, lined up by the atoms' potentials in each slab's middle, and followed to the interface along any field there.", "check_against_measurements": {"summary": "The valence offsets were compared with published measurements on 103 pairs, whatever face was measured, and the conduction offsets on 40, many of them derived from measured gaps. They were 0.91 and 0.93 eV off (root mean square). Half of the valence offsets were within 0.38 eV, but 19 missed by over 1 eV, and the worst by 3.9 eV. Sorted afterwards, those with a face that is said to be made neutral by a partly filled plane, or with a warning of a field, did no better than predicting no change, and those with a gap of over 6 eV were about 1.2 eV off. The work and the dipole are unchecked. About a fifth of the library was added after this comparison: most of its magnets, ordered alloys and semimetals, every crystal of over 24 atoms, and those with Pr, Nd or a noble gas.", "properties": {"valence offset": {"bar": "missed, with a mean error in a change of 0.92 eV, against a bar of 0.35 and 1.76 for predicting no change", "least_change_taken_as_resolved": "0.95 eV"}, "conduction offset": {"bar": "missed, with a mean error in a change of 0.70 eV, against a bar of 0.35 and 1.42 for predicting no change", "least_change_taken_as_resolved": "0.95 eV"}}}, "known_limit": "Our DFT code often warns that a k-mesh, which is shifted off Γ, lacks the crystal's symmetry. For 107 bulk crystals with that warning, the HSE06 gaps were within 0.1 eV of VASP's. Its effect on the slabs is untested.", "warnings": ["Nothing tests how far the two crystals would react in time, or whether this interface could be grown. Other faces, endings or oxygen contents can give very different values."], "caution": "Some of these results are doubtful; see the notes after them.", "substrate": {"formula": "InAs", "space_group": "F-43m", "lattice_lengths_A": [6.088, 6.088, 6.088], "face": "(110)", "cells_in_the_ending": 1, "outer_planes_before_relaxing": "InAs, InAs at 2.2 Å", "on_the_relaxed_bare_face": "each element's outermost atom lies at a depth of 0.0 Å for As and 0.7 Å for In", "hse06_gap_eV": 0.29, "r2scan_rvv10_gap_without_spin_orbit_coupling_eV": 0.12, "spin_orbit_coupling_included": true, "bare_ionisation_energy_eV": 5.13, "bare_electron_affinity_eV": 4.84}, "film": {"formula": "Sr3P2O8", "space_group": "R-3m", "lattice_lengths_A": [5.363, 5.363, 19.742], "face": "(01-12)", "cells_in_the_ending": 1, "outer_planes_before_relaxing": "SrO, O at 0.4 Å, P at 1.1 Å, SrO₄ at 1.9 Å", "on_the_relaxed_bare_face": "each element's outermost atom lies at a depth of 0.0 Å for O, 0.5 Å for Sr and 1.1 Å for P", "note": "The lattice lengths are the unstrained crystal's, and the bare levels the strained film's.", "hse06_gap_eV": 7.53, "r2scan_rvv10_gap_without_spin_orbit_coupling_eV": 6.48, "spin_orbit_coupling_included": true, "bare_ionisation_energy_eV": 6.98, "bare_electron_affinity_eV": -0.55}, "fit": "2 cells of Sr₃P₂O₈(01-12) on 3 of InAs(110), with [01-1-1] along [1-1-2], in 78.6 Å² and 196 atoms; the film is strained by +2.5% and −1.7% in the plane and −0.1% along its normal", "values": {"valence_offset_eV": -2.79, "conduction_offset_eV": 4.45, "work_of_separation_J_per_m2": 0.49, "shortest_distance_across_A": 2.2, "interface_dipole_eV": -0.93, "alignment": "straddling (type I), with the lower conduction edge in InAs and the higher valence edge in InAs"}, "standard_errors": {}, "definitions": {"valence_offset_eV": "The film's valence edge less the substrate's.", "conduction_offset_eV": "The film's conduction edge less the substrate's.", "work_of_separation_J_per_m2": "The energy to part the interface into two relaxed slabs, with the film still strained.", "shortest_distance_across_A": "The shortest distance between an atom of the substrate and one of the film.", "interface_dipole_eV": "How far joining raises the film's levels against the substrate's, from where a common vacuum level puts them."}, "search": ["the learned potential PET-MAD, with D3's dispersion, relaxed 32 placings, and has a work of separation of 0.52 J/m² for this one", "InAs ends, before relaxing and in one cell of its face, in InAs, InAs at 2.2 Å", "Sr₃P₂O₈ ends, before relaxing and in one cell of its face, in SrO, O at 0.4 Å, P at 1.1 Å, SrO₄ at 1.9 Å"], "other_endings": [], "bonding": "shortest distance across 2.20 Å (O–In, the film's atom first); contacts within 1.17 times their covalent radii and 0.7 Å of both atoms' shortest: O–In 2.5 per nm² at 2.20–2.25 Å, Sr–As 5.1 per nm² at 3.07–3.53 Å, Sr–In 1.3 per nm² at 3.46 Å", "structure": {"cell_A": [[4.305, 6.088, 0.0], [-8.609, 6.088, 0.0], [0.0, 0.0, 57.6]], "symbols": "In As In As In As In As In As In As In As In As In As In As In As In As In As In As In As In As In As In As In As In As In As In As In As In As In As In As In As In As In As In As In As In As In As O Sr O P O O Sr O O P O Sr O O Sr O P O O Sr O O P O Sr O O Sr O P O O Sr O O P O Sr O O Sr O P O O Sr O O P O Sr O O Sr O P O O Sr O O P O Sr O O Sr O P O O Sr O O P O Sr O O Sr O P O O Sr O O P O Sr O O Sr O P O O Sr O O P O Sr O O Sr O P O O Sr O O P O Sr O O Sr O P O O Sr O O P O Sr O", "substrate_atoms": 66, "positions_from_the_learned_potential_A": [[-4.3, 6.52, 7.32], [-2.15, 7.81, 6.58], [-2.14, 9.12, 8.9], [-4.3, 10.64, 9.02], [-4.3, 6.11, 11.17], [-2.15, 7.64, 11.11], [-2.15, 9.13, 13.29], [-4.3, 10.65, 13.29], [-4.3, 6.09, 15.44], [-2.15, 7.61, 15.44], [-2.15, 9.13, 17.59], [-4.3, 4.57, 17.59], [-4.3, 6.09, 19.74], [-2.15, 7.61, 19.74], [-2.15, 9.13, 21.9], [-4.3, 10.65, 21.9], [-4.32, 6.14, 23.96], [-2.13, 7.58, 23.99], [-2.25, 9.23, 26.03], [-4.44, 10.62, 26.2], [-4.3, 6.39, 27.48], [-2.34, 7.95, 28.27], [0.0, 0.43, 7.32], [-6.45, 7.81, 6.58], [-6.45, 9.12, 8.9], [0.01, 4.55, 9.02], [0.0, 0.02, 11.17], [-6.45, 7.64, 11.11], [-6.46, 9.13, 13.29], [0.0, 4.57, 13.29], [-4.3, 12.18, 15.44], [-6.46, 7.61, 15.44], [2.15, 3.04, 17.59], [-4.3, 10.65, 17.59], [0.0, 0.0, 19.74], [-6.46, 7.61, 19.74], [2.15, 3.04, 21.9], [0.0, 4.57, 21.9], [4.26, 6.08, 24.06], [-6.5, 7.62, 24.06], [2.05, 2.97, 26.3], [0.05, 4.72, 26.44], [4.19, 6.07, 28.35], [-6.5, 7.42, 28.38], [0.0, 6.52, 7.32], [-2.15, 1.72, 6.58], [-2.14, 3.03, 8.9], [-4.3, 4.55, 9.02], [0.0, 6.11, 11.17], [-2.15, 1.55, 11.11], [-2.15, 3.04, 13.29], [-4.3, 4.57, 13.29], [-0.0, 6.09, 15.44], [2.15, 7.61, 15.44], [-2.15, 3.04, 17.59], [-0.0, 4.57, 17.59], [0.0, 6.09, 19.74], [2.15, 7.61, 19.74], [-2.15, 3.04, 21.9], [-4.3, 4.57, 21.9], [0.04, 6.05, 24.12], [-2.14, 1.56, 24.07], [-1.96, 3.01, 26.28], [-4.23, 4.38, 25.94], [-0.03, 6.78, 28.31], [-1.98, 1.81, 28.59], [-6.02, 8.91, 51.02], [-3.45, 7.83, 50.54], [-7.78, 7.11, 50.48], [-6.68, 8.01, 49.95], [2.92, 5.2, 49.09], [-3.54, 9.84, 49.14], [-5.42, 4.65, 48.93], [-5.54, 7.22, 49.21], [1.24, 2.85, 48.86], [-4.5, 10.72, 48.3], [-8.01, 5.79, 47.66], [-3.24, 7.87, 47.22], [-5.08, 9.81, 47.17], [-4.85, 5.66, 46.7], [-6.67, 7.61, 46.65], [-1.98, 9.71, 46.24], [-5.48, 4.76, 45.6], [-4.62, 8.14, 44.94], [1.74, 3.64, 44.94], [-4.48, 10.72, 44.83], [-0.04, 1.13, 44.72], [-6.4, 5.64, 44.72], [0.81, 4.51, 44.06], [1.61, 5.66, 43.43], [-6.6, 7.74, 43.1], [-4.12, 6.66, 42.97], [-3.87, 11.61, 42.5], [-5.69, 4.45, 42.37], [-5.3, 9.57, 42.04], [-4.5, 10.71, 41.4], [0.67, 1.92, 40.74], [-5.89, 6.55, 40.74], [-3.5, 7.55, 40.63], [-3.37, 10.13, 40.52], [3.19, 5.5, 40.53], [-6.81, 7.42, 39.86], [-6.02, 8.57, 39.23], [-5.61, 4.56, 38.9], [-7.44, 6.53, 38.77], [-2.88, 8.43, 38.3], [-4.71, 10.4, 38.17], [-4.32, 6.39, 37.84], [-3.51, 7.53, 37.2], [-2.66, 10.92, 36.54], [3.7, 6.42, 36.54], [-6.82, 7.41, 36.44], [1.92, 3.9, 36.32], [-4.44, 8.41, 36.33], [-1.51, 1.22, 35.67], [-0.73, 2.38, 35.05], [-4.66, 10.53, 34.65], [-2.15, 9.42, 34.54], [-6.14, 8.3, 34.04], [-3.73, 7.12, 34.02], [-7.69, 6.31, 33.83], [-6.89, 7.35, 33.05], [2.62, 4.87, 32.37], [-3.84, 9.72, 32.01], [-5.63, 4.02, 32.23], [-5.81, 6.65, 32.2], [0.77, 2.14, 32.21], [-4.98, 10.5, 31.29], [-4.44, 11.74, 30.53], [-4.14, 7.54, 30.73], [-5.66, 9.56, 30.31], [-1.71, 5.86, 51.02], [0.85, 4.79, 50.54], [-3.48, 4.07, 50.48], [-2.37, 4.97, 49.95], [-1.39, 8.25, 49.09], [0.76, 6.8, 49.14], [-1.11, 1.61, 48.93], [-1.24, 4.18, 49.21], [-3.06, 5.89, 48.86], [-0.19, 7.67, 48.3], [-3.71, 2.75, 47.66], [1.07, 4.83, 47.22], [-0.77, 6.76, 47.17], [-0.54, 2.61, 46.7], [-2.37, 4.57, 46.65], [2.33, 6.67, 46.24], [-1.17, 1.71, 45.6], [-0.31, 5.1, 44.94], [-2.57, 6.68, 44.94], [-0.18, 7.68, 44.83], [-4.35, 4.17, 44.72], [-2.09, 2.59, 44.72], [-3.49, 7.56, 44.06], [-2.69, 8.7, 43.43], [-2.29, 4.69, 43.1], [0.19, 3.62, 42.97], [0.44, 8.56, 42.5], [-1.39, 1.4, 42.37], [-0.99, 6.53, 42.04], [-0.19, 7.67, 41.4], [-3.64, 4.96, 40.74], [-1.59, 3.51, 40.74], [0.8, 4.5, 40.63], [0.94, 7.08, 40.52], [-1.11, 8.55, 40.53], [-2.51, 4.38, 39.86], [-1.71, 5.53, 39.23], [-1.31, 1.52, 38.9], [-3.14, 3.48, 38.77], [1.42, 5.39, 38.3], [-0.41, 7.36, 38.17], [-0.01, 3.35, 37.84], [0.79, 4.49, 37.2], [1.65, 7.88, 36.54], [-0.6, 9.46, 36.54], [-2.52, 4.37, 36.44], [-2.38, 6.95, 36.32], [-0.13, 5.37, 36.33], [-5.84, 4.23, 35.66], [-5.02, 5.36, 35.03], [-0.29, 7.46, 34.8], [2.15, 6.42, 34.58], [-1.98, 5.25, 34.1], [0.54, 4.19, 33.92], [-3.36, 3.21, 33.57], [-2.55, 4.37, 32.94], [-1.92, 7.52, 31.95], [0.23, 6.39, 32.62], [-1.73, 1.32, 32.32], [-1.36, 3.8, 32.15], [-3.5, 5.24, 32.1], [-0.52, 7.06, 31.45], [0.22, 8.3, 30.97], [0.44, 3.63, 30.36], [-0.54, 5.98, 30.29]], "relaxed_positions_A": [[-4.3, 6.52, 7.32], [-2.15, 7.81, 6.58], [-2.14, 9.12, 8.9], [-4.3, 10.64, 9.02], [-4.3, 6.11, 11.17], [-2.15, 7.64, 11.11], [-2.15, 9.13, 13.29], [-4.3, 10.65, 13.29], [-4.3, 6.09, 15.44], [-2.15, 7.61, 15.44], [-2.15, 9.13, 17.59], [-4.3, 4.57, 17.59], [-4.3, 6.09, 19.74], [-2.15, 7.61, 19.74], [-2.15, 9.13, 21.9], [-4.3, 10.65, 21.9], [-4.32, 6.13, 23.96], [-2.13, 7.58, 24.0], [-2.26, 9.23, 26.02], [-4.45, 10.63, 26.2], [-4.28, 6.38, 27.48], [-2.34, 7.96, 28.27], [0.0, 0.43, 7.32], [-6.45, 7.81, 6.58], [-6.45, 9.12, 8.9], [0.01, 4.55, 9.02], [0.0, 0.02, 11.17], [-6.45, 7.64, 11.11], [-6.46, 9.13, 13.29], [0.0, 4.57, 13.29], [-4.3, 12.18, 15.44], [-6.46, 7.61, 15.44], [2.15, 3.04, 17.59], [-4.3, 10.65, 17.59], [0.0, 0.0, 19.74], [-6.46, 7.61, 19.74], [2.15, 3.04, 21.9], [0.0, 4.57, 21.9], [4.26, 6.08, 24.06], [-6.51, 7.62, 24.06], [2.07, 2.95, 26.31], [0.05, 4.71, 26.45], [4.2, 6.08, 28.35], [-6.47, 7.41, 28.4], [0.0, 6.52, 7.32], [-2.15, 1.72, 6.58], [-2.14, 3.03, 8.9], [-4.3, 4.55, 9.02], [0.0, 6.11, 11.17], [-2.15, 1.55, 11.11], [-2.15, 3.04, 13.29], [-4.3, 4.57, 13.29], [0.0, 6.09, 15.44], [2.15, 7.61, 15.44], [-2.15, 3.04, 17.59], [0.0, 4.57, 17.59], [0.0, 6.09, 19.74], [2.15, 7.61, 19.74], [-2.15, 3.04, 21.9], [-4.3, 4.57, 21.9], [0.05, 6.04, 24.12], [-2.14, 1.56, 24.07], [-1.96, 2.99, 26.29], [-4.23, 4.37, 25.94], [-0.04, 6.78, 28.3], [-1.99, 1.81, 28.63], [-6.02, 8.91, 51.02], [-3.46, 7.83, 50.55], [-7.79, 7.11, 50.48], [-6.68, 8.01, 49.96], [2.91, 5.2, 49.1], [-3.55, 9.84, 49.14], [-5.42, 4.65, 48.94], [-5.55, 7.22, 49.22], [1.24, 2.85, 48.87], [-4.5, 10.72, 48.31], [-8.02, 5.79, 47.67], [-3.24, 7.87, 47.23], [-5.08, 9.81, 47.18], [-4.85, 5.66, 46.7], [-6.68, 7.61, 46.65], [-1.98, 9.71, 46.24], [-5.48, 4.76, 45.61], [-4.63, 8.14, 44.95], [1.73, 3.64, 44.95], [-4.49, 10.72, 44.84], [-0.05, 1.13, 44.73], [-6.41, 5.64, 44.73], [0.81, 4.51, 44.06], [1.61, 5.66, 43.43], [-6.6, 7.74, 43.1], [-4.12, 6.66, 42.97], [-3.87, 11.61, 42.5], [-5.7, 4.44, 42.37], [-5.3, 9.57, 42.04], [-4.5, 10.71, 41.41], [0.66, 1.92, 40.75], [-5.9, 6.55, 40.75], [-3.51, 7.55, 40.64], [-3.37, 10.13, 40.53], [3.19, 5.5, 40.53], [-6.82, 7.42, 39.87], [-6.02, 8.57, 39.23], [-5.62, 4.56, 38.9], [-7.45, 6.53, 38.77], [-2.89, 8.43, 38.3], [-4.72, 10.4, 38.17], [-4.32, 6.39, 37.84], [-3.52, 7.53, 37.21], [-2.66, 10.92, 36.55], [3.7, 6.42, 36.55], [-6.83, 7.41, 36.44], [1.91, 3.9, 36.33], [-4.44, 8.41, 36.33], [-1.52, 1.21, 35.67], [-0.74, 2.38, 35.06], [-4.67, 10.52, 34.64], [-2.16, 9.42, 34.55], [-6.15, 8.3, 34.06], [-3.74, 7.13, 34.03], [-7.7, 6.31, 33.81], [-6.89, 7.36, 33.05], [2.61, 4.85, 32.37], [-3.85, 9.71, 32.02], [-5.65, 4.04, 32.24], [-5.8, 6.67, 32.21], [0.77, 2.16, 32.22], [-4.98, 10.5, 31.3], [-4.43, 11.75, 30.56], [-4.12, 7.54, 30.73], [-5.65, 9.58, 30.29], [-1.72, 5.86, 51.02], [0.85, 4.79, 50.55], [-3.48, 4.07, 50.48], [-2.38, 4.97, 49.96], [-1.39, 8.25, 49.1], [0.76, 6.79, 49.14], [-1.12, 1.61, 48.94], [-1.24, 4.18, 49.22], [-3.07, 5.89, 48.87], [-0.2, 7.67, 48.31], [-3.72, 2.75, 47.67], [1.06, 4.83, 47.23], [-0.78, 6.76, 47.18], [-0.55, 2.61, 46.7], [-2.37, 4.57, 46.65], [2.32, 6.66, 46.24], [-1.18, 1.71, 45.61], [-0.32, 5.1, 44.95], [-2.57, 6.68, 44.95], [-0.18, 7.68, 44.84], [-4.35, 4.17, 44.73], [-2.1, 2.59, 44.73], [-3.5, 7.56, 44.06], [-2.7, 8.7, 43.43], [-2.3, 4.69, 43.1], [0.18, 3.62, 42.97], [0.43, 8.56, 42.5], [-1.4, 1.4, 42.37], [-1.0, 6.52, 42.04], [-0.2, 7.67, 41.41], [-3.64, 4.96, 40.75], [-1.59, 3.51, 40.75], [0.8, 4.5, 40.64], [0.93, 7.08, 40.53], [-1.12, 8.55, 40.53], [-2.51, 4.38, 39.87], [-1.72, 5.52, 39.23], [-1.31, 1.52, 38.9], [-3.14, 3.48, 38.77], [1.41, 5.39, 38.3], [-0.41, 7.36, 38.17], [-0.02, 3.35, 37.84], [0.79, 4.49, 37.21], [1.64, 7.87, 36.55], [-0.61, 9.46, 36.55], [-2.52, 4.37, 36.44], [-2.39, 6.95, 36.33], [-0.14, 5.37, 36.33], [-5.85, 4.24, 35.66], [-5.03, 5.37, 35.03], [-0.3, 7.46, 34.79], [2.14, 6.42, 34.58], [-1.97, 5.26, 34.11], [0.54, 4.2, 33.93], [-3.36, 3.21, 33.59], [-2.55, 4.38, 32.96], [-1.91, 7.54, 31.97], [0.24, 6.4, 32.61], [-1.72, 1.32, 32.33], [-1.36, 3.8, 32.16], [-3.5, 5.25, 32.11], [-0.52, 7.07, 31.45], [0.22, 8.31, 30.97], [0.46, 3.68, 30.37], [-0.55, 6.0, 30.29]], "largest_force_eV_per_A": 0.025}, "notes_on_the_results": {"warnings": ["r²SCAN all but closes InAs's gap, so its edges are less sure."]}, "run_times": ["structure search with the learned potential PET-MAD and D3 (196 atoms): 591 s on 16 vCPUs (AMD EPYC).", "r²SCAN+rVV10 potentials and edges of a bulk crystal in our DFT code, 2 runs (2 to 13 atoms): 4 to 6 s each on 16 vCPUs (AMD EPYC).", "HSE06 band edges of a bulk crystal in our DFT code, 2 runs (2 to 13 atoms): 6 to 11 s each on 16 vCPUs (AMD EPYC).", "r²SCAN+rVV10 relaxation of a slab in our DFT code, 3 runs (66 to 196 atoms): 38 to 449 s each on 16 vCPUs (AMD EPYC, Intel Xeon).", "r²SCAN+rVV10 single point of a slab in our DFT code, 3 runs (66 to 196 atoms): 31 to 621 s each on 16 vCPUs (AMD EPYC, Intel Xeon)."]}